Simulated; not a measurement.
{"property": "ideal shear strength", "host": "CuAl2", "host_structure": "C16", "load": "shear on (1 1 0) along [1 -1 1]", "series": ["Ideal strengths of C16 CuAl2", "The ideal strength of C16 crystals in shear on (1 1 0) along [1 -1 1]"], "definition": "The crystal's (1 1 0) planes, whose normal is z, are sheared evenly towards [1 -1 1], which is x, with its atoms and the other five stresses relaxed. The ideal strength is the first peak of the true stress against the engineering strain, along a path that keeps the cell's periodicity and the symmetry that the load leaves. It is an upper bound for a crystal with no defects, and real ones usually fail far below it.", "method": "r²SCAN, PBEsol and RPBE each relaxed the crystal and followed its own path, in VASP 6.6.1 (a patched build), in a cell of 6 atoms with 1,000 k-points and Methfessel–Paxton smearing of 0.2 eV. All values are from plane waves to 600 eV and the PAW datasets Cu_GW and Al. Stresses were corrected for the basis's Pulay stress. An optimiser of ours relaxed whatever the load's symmetry leaves free, until what was left should change the stress by about 1% or 0.02 GPa, though a point, even the peak, can be some 6% high where the crystal is about to give way. The highest point was then nudged, within that symmetry, and relaxed again more tightly. A fall of under 2% or 0.12 GPa isn't counted as a peak. The peak is the highest calculated point, so its strain can be off by half a step, and its stress can be about 2% low. The runs had no spin. r²SCAN's path was tested near its highest stress, and further back if it was unstable there. The test took the phonons by finite displacements (Phonopy), at the 3 wavevectors of a supercell of 18 atoms with 152 k-points, and long waves in every direction from the elastic constants under that stress. It misses instabilities at other wavevectors, and any that has healed by that strain. Wavevectors are in the conventional cell's reciprocal vectors. There is no spin–orbit coupling, zero-point motion or temperature.", "known_errors": "On the cases calculated so far, the main method missed its check against published measurements, most of them taken from abstracts or at second hand: a crystal's lowest limit in shear differed from the stress at an indenter's first pop-in by 38% (1.9 GPa) at the median of 22 crystals, and was the higher in 12, and the order was right in 83% of the pairs whose measurements differ by over 30%. In a sample of cases, a finer k-mesh with less smearing moved most peaks by under 1%, but several metals' by up to 7%. Where a curve pauses, the mesh can also decide whether that pause counts as the first peak, and so change the value severalfold. Single points in a second code, our DFT code, on the same structures gave most peak stresses within 2%, and all over 1 GPa within 6%. A metal's first slope is less certain than its peak. ", "peak_stress_GPa": {"r2SCAN": 6.8, "PBEsol": 6.85, "RPBE": 5.64}, "agreement": "The methods span 1.21 GPa, or 19% of their mean size.", "strain_at_the_peak_percent": {"r2SCAN": 18.4, "PBEsol": 18.8, "RPBE": 18.6}, "how_the_path_ends": {"r2SCAN, PBEsol and RPBE": "The stress passes through a smooth peak."}, "earlier_instability": "In r²SCAN no tested phonon or long wave is clearly unstable at a strain of 17.5%, where the stress is 99% of its highest.", "peak_stress_over_modulus_under_this_load_r2SCAN": 0.126, "unstrained_crystal": {"space_group": "I4/mcm (140)", "conventional_cell_to_which_the_indices_refer": {"r2SCAN": {"a_ang": 5.986, "c_ang": 4.807}, "PBEsol": {"a_ang": 5.997, "c_ang": 4.826}, "RPBE": {"a_ang": 6.101, "c_ang": 4.917}}, "modulus_under_this_load_from_the_elastic_constants_r2SCAN_GPa": 54, "the_same_from_a_parabola_through_the_path's_first_three_points_r2SCAN_GPa": 57, "structure_r2SCAN": {"cell_ang": [[-2.494, -4.18, 0.0], [4.867, 0.0, 0.0], [-1.187, 2.09, 4.233]], "atoms_ang": ["Cu 0.593 -1.045 0.000", "Cu 1.780 -3.135 0.000", "Al -1.840 -1.045 3.466", "Al 3.027 -1.045 0.766", "Al 0.666 0.378 2.116", "Al 0.520 -2.468 2.116"]}}, "path_r2SCAN": {"columns": ["strain_percent", "stress_GPa", "energy_meV_per_atom", "volume_change_percent", "strain_along_z_percent", "the_Al–Al_bond_that_stretches_most_ang"], "rows": ["0.0 | 0.0 | 0.0 | 0.0 | 0.0 | 3.069", "1.4 | 0.75 | 0.5 | 0.0 | 0.0 | 3.096", "3.5 | 1.71 | 2.8 | 0.1 | 0.1 | 3.137", "7.0 | 3.15 | 10.6 | 0.1 | 0.5 | 3.212", "10.5 | 4.3 | 22.1 | 0.3 | 0.9 | 3.293", "14.0 | 5.6 | 37.6 | 0.5 | 0.7 | 3.366", "17.5 | 6.72 | 57.3 | 0.6 | 0.6 | 3.436", "18.4 | 6.8 | 62.5 | 0.7 | 0.7 | 3.457", "19.2 | 6.72 | 67.9 | 0.9 | 1.2 | 3.488", "21.0 | 6.65 | 78.4 | 1.0 | 1.7 | 3.54", "22.8 | 6.73 | 88.7 | 1.2 | 1.6 | 3.581", "24.5 | 6.81 | 99.1 | 1.3 | 1.5 | 3.618"]}, "tests_of_stability_r2SCAN": {"columns": ["strain_percent", "lowest_phonon", "stiffness_of_the_softest_long_wave_GPa"], "rows": ["17.5 | 2.59 THz at Γ | 9.3"]}, "path_PBEsol_strain_percent_and_stress_GPa": "0.0 0.0; 1.4 0.74; 3.5 1.71; 7.0 3.25; 10.5 4.32; 14.0 5.77; 17.5 6.78; 18.8 6.85; 21.0 6.65; 24.5 6.68; 28.0 6.71; 31.5 6.47", "path_RPBE_strain_percent_and_stress_GPa": "0.0 0.0; 1.4 0.61; 3.5 1.43; 7.0 2.79; 10.5 3.61; 14.0 4.86; 17.5 5.59; 18.6 5.64; 19.2 5.62; 20.1 5.53; 21.0 5.35", "at_the_highest_stress_r2SCAN": {"space_group": "P-1 (2)", "stresses_xx_yy_zz_yz_xz_xy_GPa_tension_positive": [-0.01, -0.01, 0.0, -0.01, 6.8, -0.01], "bonds_in_the_cell_with_their_lengths_unstrained_and_here_ang": ["2 Al–Al: 3.07 to 3.46", "2 Cu–Al: 2.55 to 2.70", "2 Cu–Al: 2.55 to 2.68", "1 Al–Al: 2.85 to 2.93", "1 Al–Al: 2.85 to 2.92", "1 Al–Al: 2.70 to 2.76", "1 Al–Al: 2.85 to 2.91", "9 more sets", "1 Al–Al: 2.85 to 2.78", "4 Cu–Al: 2.55 to 2.48", "2 Al–Al: 3.07 to 2.78"], "new_neighbours_ang": ["2 Al–Al: 2.91"], "structure": {"cell_ang": [[-2.36, -4.232, 0.0], [4.808, 0.0, 0.0], [-0.447, 2.053, 4.261]], "atoms_ang": ["Cu 0.589 -1.075 0.011", "Cu 1.859 -3.157 -0.011", "Al -1.043 -1.130 3.461", "Al 3.044 -1.049 0.800", "Al 0.997 0.365 2.029", "Al 1.005 -2.545 2.231"]}}, "run_times": ["r²SCAN relaxation of the crystal, in VASP (6 atoms): 330 s on 32 vCPUs (AMD EPYC).", "r²SCAN relaxations along the path, in VASP, 4 runs (6 atoms): 294 to 1,448 s each on 32 vCPUs (AMD EPYC, Intel Xeon).", "r²SCAN phonons and stiffness of the unstrained crystal, in VASP (24 atoms): 1,826 s on 32 vCPUs (Intel Xeon).", "r²SCAN phonons and stiffness of the strained crystal, in VASP (18 atoms): 5,743 s on 32 vCPUs (AMD EPYC).", "PBEsol relaxation of the crystal, in VASP (6 atoms): 41 s on 32 vCPUs (AMD EPYC).", "PBEsol relaxations along the path, in VASP (6 atoms): 1,278 s on 32 vCPUs (AMD EPYC).", "RPBE relaxation of the crystal, in VASP (6 atoms): 67 s on 32 vCPUs (AMD EPYC).", "RPBE relaxations along the path, in VASP (6 atoms): 1,275 s on 32 vCPUs (AMD EPYC)."]}